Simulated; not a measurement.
{"formula": "CsCaCuH4", "space_group": "P2_1/m", "property": "elastic stiffness", "method": {"name": "r²SCAN, from the stresses under strains of about 1% with the atoms relaxed, at 0 K", "program": "dft", "known_error": "In our tests of r²SCAN on semiconductors and insulators without moments, the bulk modulus was typically 6% from the measured one (167 crystals), and the shear modulus 4%, mostly too high (57)."}, "notes": ["The constants are the independent ones, in Voigt's notation, with x along a and y in the plane of a and b.", "The first three moduli are a polycrystal's, as Hill's means of Reuss's and Voigt's bounds, and they give the sound speeds and the Debye temperature. The hydrostatic bulk modulus is a single crystal's, in the limit of zero pressure. The minimum conductivity is Cahill's estimate of what vibrations alone would carry in the same solid fully disordered, at high temperature, and isn't the crystal's.", "An elastically stable crystal can still have unstable vibrations.", "The remaining notes are on the crystal's structure and ground state.", "The gap in r²SCAN is typically 20 to 30% too narrow, by our tests."], "values": {"bulk_modulus_GPa": 24.2, "shear_modulus_GPa": 12.9, "young_modulus_GPa": 32.9, "poisson_ratio": 0.27, "elastically_stable": true, "elastic_constants_GPa": {"C11": 49.0, "C12": 13.5, "C13": 11.1, "C22": 48.3, "C23": 13.3, "C33": 49.8, "C44": 11.0, "C55": 7.3, "C66": 17.2, "C15": -3.8, "C25": 2.1, "C35": -6.1, "C46": 1.1}, "density_g_per_cm3": 3.49, "hydrostatic_bulk_modulus_GPa": 23.7, "bulk_modulus_bounds_GPa": [23.7, 24.8], "shear_modulus_bounds_GPa": [11.4, 14.4], "universal_anisotropy_index": 1.3, "bulk_over_shear_modulus": 1.88, "young_moduli_along_x_y_z_GPa": [42.3, 39.5, 39.7], "linear_compressibilities_along_x_y_z_per_TPa": [15.1, 11.3, 15.9], "longitudinal_sound_speed_km_per_s": 3.45, "transverse_sound_speed_km_per_s": 1.92, "mean_sound_speed_km_per_s": 2.14, "debye_temperature_K": 251, "minimum_lattice_thermal_conductivity_W_per_m_K": 0.63}, "structure": {"cell": {"a": 5.255, "b": 5.468, "c": 8.066, "beta": 98.73}, "sites": [["Cs", "2e", 0.2436, 0.25, 0.4047], ["Ca", "2e", 0.7178, 0.25, 0.9823], ["Cu", "2e", 0.1932, 0.25, 0.8323], ["H", "2e", 0.1871, 0.25, 0.0323], ["H", "2e", 0.9049, 0.25, 0.7314], ["H", "4f", 0.3673, 0.0154, 0.7985]], "relaxed_in": "r²SCAN", "starting_structure": "a guess, made by putting other elements into another crystal's structure, and relaxing or resizing it with learned potentials"}, "ground_state": {"method": "r²SCAN", "program": "dft", "energy_above_hull_meV_per_atom": 0, "magnetic_order": "none"}, "run_times": {"this_property": ["r²SCAN relaxation in a fixed cell for the elastic constants, 9 runs (14 atoms, 90 k-points): from 5 s to 44 s (both of those: 5 steps) on 16 vCPUs, summing to 2.2 min."]}}